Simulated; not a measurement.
{"series": "Diffusion of Sb in place of Si, with one Si vacancy, along grain boundaries of NiSi2 (fluorite)", "what_changes": "the boundary", "about": "These values are gathered from the members' own records, and the series may have further members that aren't given here. A pair of members is compared in the methods that have both. The methods disagree on it if two put it in opposite orders, each by more than any stated margin, and it's otherwise too close to tell if one is within that margin. Signs are counted likewise. A percentage is null where the mean size is within the margin. Agreement between methods doesn't show that they're right.", "quantities": [{"quantity": "migration barrier in the easiest direction, in eV", "methods_and_checks": ["r²SCAN forms and saddles in the DFT code, from a learned potential's search, with the other methods as single points on those structures, scaled to their own lattices. They're at 0 K, with one defect in a small periodic cell. Each migration barrier counts from the lowest state in its own cell, so a boundary that binds the mover can have a higher one than the crystal and still carry more. A migration barrier leaves out the cost of forming the defect. Antisites weren't sought beside a guest, while one of the host's own defects stands for any small group that was found with that atom less or more. Too few measurements could be compared to pass or fail our migration barriers in conducting compounds. The mean error of r²SCAN was 1.56 eV for 3 loosely measured activation energies of guests in films of TiN (205% of their size, with all of ours too high). Such measurements disagree widely, and a film may have open gaps between its grains. "], "members": [{"member": "Σ3 (111)[1-10] symmetric tilt boundary", "r²SCAN": 2.21, "PBEsol": 2.11, "RPBE": 1.82}, {"member": "Σ11 (113)[1-10] symmetric tilt boundary", "note": "For Sb in place of Si, with one Si vacancy, at the boundary: in this narrow cell it can travel through its periodic image, by a closed row of displaced atoms or by leaving a part of itself behind, which is no lone defect's route. Such forms, and the hops whose proposed paths do so, were set aside. ", "r²SCAN": 2.23, "PBEsol": 2.03, "RPBE": 1.93}, {"member": "Σ5 (310)[001] symmetric tilt boundary", "note": "At the boundary a lone Si vacancy's lowest form has antisites in r²SCAN. Those weren't sought systematically beside the guest, so the pair may be only metastable, and its values don't compare with that vacancy's.", "r²SCAN": 1.74, "PBEsol": 1.63, "RPBE": 1.49}, {"member": "Σ5 (210)[001] symmetric tilt boundary", "r²SCAN": 2.31, "PBEsol": 2.14, "RPBE": 2.05}], "agreement": {"margin": 0.05, "all methods": {"on_each_member's_sign": {"agree": 4, "disagree": 0}, "on_each_pair's_order": {"agree": 4, "disagree": 1, "too_close_to_tell": 1}}, "PBEsol against r²SCAN": {"on_each_member's_sign": {"agree": 4, "disagree": 0}, "on_each_pair's_order": {"agree": 4, "disagree": 0, "too_close_to_tell": 2}, "mean_difference": -0.145, "mean_absolute_difference_as_percent_of_the_mean_size": 6.8, "mean_absolute_difference_in_changes_between_members_as_percent_of_their_mean_size": 20.8}, "RPBE against r²SCAN": {"on_each_member's_sign": {"agree": 4, "disagree": 0}, "on_each_pair's_order": {"agree": 5, "disagree": 0, "too_close_to_tell": 1}, "mean_difference": -0.3, "mean_absolute_difference_as_percent_of_the_mean_size": 14.1, "mean_absolute_difference_in_changes_between_members_as_percent_of_their_mean_size": 26.6}}}, {"quantity": "segregation energy of the lowest state, in eV (negative where it's bound)", "methods_and_checks": ["r²SCAN forms and saddles in the DFT code, from a learned potential's search, with the other methods as single points on those structures, scaled to their own lattices. They're at 0 K, with one defect in a small periodic cell. Each migration barrier counts from the lowest state in its own cell, so a boundary that binds the mover can have a higher one than the crystal and still carry more. A migration barrier leaves out the cost of forming the defect. Antisites weren't sought beside a guest, while one of the host's own defects stands for any small group that was found with that atom less or more. Too few measurements could be compared to pass or fail our migration barriers in conducting compounds. The mean error of r²SCAN was 1.56 eV for 3 loosely measured activation energies of guests in films of TiN (205% of their size, with all of ours too high). Such measurements disagree widely, and a film may have open gaps between its grains. "], "members": [{"member": "Σ3 (111)[1-10] symmetric tilt boundary", "r²SCAN": -0.1, "PBEsol": -0.41, "RPBE": -0.41}, {"member": "Σ11 (113)[1-10] symmetric tilt boundary", "note": "For Sb in place of Si, with one Si vacancy, at the boundary: in this narrow cell it can travel through its periodic image, by a closed row of displaced atoms or by leaving a part of itself behind, which is no lone defect's route. Such forms, and the hops whose proposed paths do so, were set aside. ", "r²SCAN": -1.53, "PBEsol": -1.61, "RPBE": -1.58}, {"member": "Σ5 (310)[001] symmetric tilt boundary", "note": "At the boundary a lone Si vacancy's lowest form has antisites in r²SCAN. Those weren't sought systematically beside the guest, so the pair may be only metastable, and its values don't compare with that vacancy's."}, {"member": "Σ5 (210)[001] symmetric tilt boundary", "r²SCAN": -1.57, "PBEsol": -1.47, "RPBE": -1.5}]}, {"quantity": "migration barrier in the easiest direction less the perfect crystal's, in eV", "methods_and_checks": ["r²SCAN forms and saddles in the DFT code, from a learned potential's search, with the other methods as single points on those structures, scaled to their own lattices. They're at 0 K, with one defect in a small periodic cell. Each migration barrier counts from the lowest state in its own cell, so a boundary that binds the mover can have a higher one than the crystal and still carry more. A migration barrier leaves out the cost of forming the defect. Antisites weren't sought beside a guest, while one of the host's own defects stands for any small group that was found with that atom less or more. Too few measurements could be compared to pass or fail our migration barriers in conducting compounds. The mean error of r²SCAN was 1.56 eV for 3 loosely measured activation energies of guests in films of TiN (205% of their size, with all of ours too high). Such measurements disagree widely, and a film may have open gaps between its grains. "], "members": [{"member": "Σ3 (111)[1-10] symmetric tilt boundary", "r²SCAN": 0.62, "PBEsol": 0.68, "RPBE": 0.46}, {"member": "Σ11 (113)[1-10] symmetric tilt boundary", "note": "For Sb in place of Si, with one Si vacancy, at the boundary: in this narrow cell it can travel through its periodic image, by a closed row of displaced atoms or by leaving a part of itself behind, which is no lone defect's route. Such forms, and the hops whose proposed paths do so, were set aside. ", "r²SCAN": 0.65}, {"member": "Σ5 (310)[001] symmetric tilt boundary", "note": "At the boundary a lone Si vacancy's lowest form has antisites in r²SCAN. Those weren't sought systematically beside the guest, so the pair may be only metastable, and its values don't compare with that vacancy's.", "r²SCAN": 0.16, "PBEsol": 0.2, "RPBE": 0.13}, {"member": "Σ5 (210)[001] symmetric tilt boundary", "r²SCAN": 0.73, "RPBE": 0.69}]}, {"quantity": "activation energy of that mover's dilute flux in the easiest direction less the perfect crystal's, in eV (with the segregation energy counted)", "methods_and_checks": ["r²SCAN forms and saddles in the DFT code, from a learned potential's search, with the other methods as single points on those structures, scaled to their own lattices. They're at 0 K, with one defect in a small periodic cell. Each migration barrier counts from the lowest state in its own cell, so a boundary that binds the mover can have a higher one than the crystal and still carry more. A migration barrier leaves out the cost of forming the defect. Antisites weren't sought beside a guest, while one of the host's own defects stands for any small group that was found with that atom less or more. Too few measurements could be compared to pass or fail our migration barriers in conducting compounds. The mean error of r²SCAN was 1.56 eV for 3 loosely measured activation energies of guests in films of TiN (205% of their size, with all of ours too high). Such measurements disagree widely, and a film may have open gaps between its grains. "], "members": [{"member": "Σ3 (111)[1-10] symmetric tilt boundary", "r²SCAN": 0.52, "PBEsol": 0.28, "RPBE": 0.04}, {"member": "Σ11 (113)[1-10] symmetric tilt boundary", "note": "For Sb in place of Si, with one Si vacancy, at the boundary: in this narrow cell it can travel through its periodic image, by a closed row of displaced atoms or by leaving a part of itself behind, which is no lone defect's route. Such forms, and the hops whose proposed paths do so, were set aside. ", "r²SCAN": -0.89, "PBEsol": -1.02, "RPBE": -1.01}, {"member": "Σ5 (310)[001] symmetric tilt boundary", "note": "At the boundary a lone Si vacancy's lowest form has antisites in r²SCAN. Those weren't sought systematically beside the guest, so the pair may be only metastable, and its values don't compare with that vacancy's."}, {"member": "Σ5 (210)[001] symmetric tilt boundary", "r²SCAN": -0.85, "PBEsol": -0.76, "RPBE": -0.81}]}]}